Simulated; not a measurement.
{"property": "how strain changes a point defect's energies", "host": "wurtzite GaN", "formula": "GaN", "defect": "Zn on a site of Ga paired with Zn on a site of Ga", "symbol": "Zn_Ga–Zn_Ga", "method": "Plane-wave PAW DFT, in a supercell of 300 sites with one k-point at Γ, Gaussian smearing of 0.01 eV and no symmetry, at 0 K and without vibrations, dispersion or spin–orbit coupling. Each charge starts from its own lowest site, structure and spin, which a search of many sites, rebonded shapes and random moves had found in r²SCAN and HSE06, without strain and with an older build. HSE06 relaxed the atoms to 0.005 eV/Å without strain, and to 0.01 at each strain of the series. DD-r²SCAN and r²SCAN each moved the atoms again, without strain. Each method has its own lattice and elastic constants, and its cutoff's middle is 510 eV in HSE06, 570 eV in DD-r²SCAN and 570 eV in r²SCAN. DD-r²SCAN is a dielectric-dependent global hybrid on r²SCAN, whose 18.4% of exact exchange is the inverse of r²SCAN's optical permittivity. G₀W₀ gives only the slope of the host's gap, on r²SCAN's orbitals and lattice and among 6×6×2 k-points, and warned that its gap or screening isn't converged. Each relaxed cell was searched for lower electronic states, with an open shell's net spin held. A strained one starts from the unstrained structure and magnetic order, so another form may come lower under strain. Dipoles come from the stress less the perfect supercell's, averaged over the defect's own symmetry. Charged formation energies have Kumagai and Oba's correction, with r²SCAN's static permittivity and its slope in the strain. Their dipoles take the band edge's own slope, in place of the program's estimated offset.", "known_error": "Against measurements, and as a share of their mean size, HSE06 missed the volumes of 12 dopants in Si, Ge, GaAs and diamond by 20% on average, the pressure shifts of 16 levels in Si, Ge, GaAs and InP by 19%, and the traceless dipoles of 6 defects in Si and diamond by 26%, with every clear sign right. Most of those levels' shifts are largely the band's own. No other host was checked, and so no oxide or nitride.", "definitions": "Strain and stress are positive in tension. The conventional cell's a lies along x and its b in the plane of x and y, and tensors are listed as xx, yy, zz, yz, xz and xy. The elastic dipole is minus the formation energy's slope in the strain, with the atoms' chemical potentials fixed. The relaxation volume is that energy's slope in the pressure, where 1 Å³ is 6.24 meV/GPa. It's the crystal's change of volume at a fixed number of sites. An atom's listed neighbours are only its nearest, and may leave out bonds that are over about a tenth longer. A charged defect's values depend on where its electrons go, and have the Fermi level tied to the valence band's top unless they name the conduction band. Where a strain splits either edge, dipoles and slopes take its mean, while the series takes the highest valence state and the lowest conduction one. Under biaxial strain the crystal is a film on the named plane with a free face, and under uniaxial stress a bar along the named direction with free sides, both by linear elasticity. Slopes are for the printed orientation under each equivalent plane or direction. The series takes at each sign the one that lowers the energy most, as if the defect could turn. Each charge is oriented and turned by itself, so the difference of two charges' printed slopes needn't be a level's. The values hold only for the printed form and its copies under the host's symmetry. Any form on an unlike site or along an unlike bond (basal instead of along c, or the reverse) wasn't strained, though it can lie close in energy and have slopes of the other sign.", "notes": ["At the charge -2: In the search this pair lay above its separated parts at every Fermi level, so it isn't bound, and would last only while they can't move.", "At a biaxial strain of +2% in HSE06, the charge 0 may have changed its form, as its energy is 51 meV lower than the stresses account for."], "host_crystal": {"space_group": "P6_3mc", "a_b_c_Å": {"HSE06": [3.185, 3.185, 5.178], "DD-r²SCAN": [3.171, 3.171, 5.157], "r²SCAN": [3.184, 3.184, 5.184]}, "volume_per_atom_Å3": {"HSE06": 11.37, "DD-r²SCAN": 11.23, "r²SCAN": 11.38}, "bulk_modulus_GPa": {"HSE06": 199, "DD-r²SCAN": 209, "r²SCAN": 196}, "elastic_constants_in_HSE06_GPa": {"C11": 368, "C12": 134, "C13": 96, "C33": 402, "C44": 101, "C66": 117}, "band_gap_eV": {"HSE06": 3.22, "DD-r²SCAN": 3.81, "r²SCAN": 2.37}, "gap_under_pressure_meV_per_GPa": {"HSE06": 38.6, "DD-r²SCAN": 37.6, "r²SCAN": 35.7, "G₀W₀": 46.2}, "dipole_to_add_per_unit_charge_for_the_conduction_band_in_HSE06_eV": [5.9, 5.9, 11.2, 0.0, 0.0, 0.0]}, "states": [{"charge": 0, "net_spin_μB": 2, "structure_in_HSE06": {"point_group_within_0.04_Å": "m", "in_words": "One Zn has 4 N at 1.98 to 2.05 Å, and lies on a site of Ga, which in the perfect crystal has 4 neighbours at a mean 1.95 Å. A second has the same distances. The largest moments, in μB, are 0.52 on N, 0.14 on N, 0.14 on N and 0.11 on N.", "nearest_atoms_Å": ["Zn 1.61 0.00 0.00", "Zn -1.61 0.00 0.00", "N 1.59 -0.03 1.98", "N -1.59 -0.03 1.98", "N 3.21 -0.99 -0.71", "N 1.59 1.88 -0.71", "N -1.59 1.88 -0.71", "N -3.21 -0.99 -0.71", "N 0.00 -1.02 -0.75"]}, "Bader_charges_and_volumes_in_HSE06": "Zn +1.14 e and 10.4 Å³; Zn +1.14 e and 10.4 Å³; the perfect host's Ga +1.69 e and 9.1 Å³; the perfect host's N -1.69 e and 13.7 Å³", "elastic_dipole_eV": {"HSE06": [1.5, 2.3, 8.6, 0.2, 0.0, 0.0], "DD-r²SCAN": [1.5, 2.1, 8.7, 0.2, 0.0, 0.0], "r²SCAN": [0.1, 0.8, 7.2, 0.0, 0.0, 0.0]}, "relaxation_volume_Å3": {"HSE06": 3.4, "DD-r²SCAN": 3.2, "r²SCAN": 2.2}, "slopes_of_the_formation_energy": {"meV_per_%_of_biaxial_strain": {"(0 0 1)": {"HSE06": 3, "DD-r²SCAN": 6, "r²SCAN": 25}}, "meV_per_%_of_strain_under_uniaxial_stress": {"[1 0 0]": {"HSE06": 6, "DD-r²SCAN": 6, "r²SCAN": 12}, "[1 1 0], [0 1 0]": {"HSE06": -2, "DD-r²SCAN": 0, "r²SCAN": 6}}}}, {"charge": -1, "net_spin_μB": 1, "structure_in_HSE06": {"point_group_within_0.04_Å": "m", "in_words": "One Zn has 4 N at 1.99 to 2.06 Å, and lies on a site of Ga, which in the perfect crystal has 4 neighbours at a mean 1.95 Å. A second has the same distances. The largest moments, in μB, are 0.49 on N.", "nearest_atoms_Å": ["Zn 1.60 0.00 0.00", "Zn -1.60 0.00 0.00", "N 1.59 1.86 -0.70", "N -1.58 1.86 -0.70", "N 1.59 -0.05 2.00", "N -1.59 -0.05 2.00", "N 3.21 -1.01 -0.70", "N -3.21 -1.01 -0.70", "N 0.00 -1.06 -0.74"]}, "Bader_charges_and_volumes_in_HSE06": "Zn +1.13 e and 10.4 Å³; Zn +1.13 e and 10.4 Å³", "elastic_dipole_eV": {"HSE06": [-0.3, 5.9, 8.8, 0.3, 0.0, 0.0], "DD-r²SCAN": [-0.3, 5.8, 9.0, 0.2, 0.0, 0.0], "r²SCAN": [-2.0, 4.3, 7.6, 0.3, 0.0, 0.0]}, "relaxation_volume_Å3": {"HSE06": 3.9, "DD-r²SCAN": 3.7, "r²SCAN": 2.7}, "relaxation_volume_with_the_Fermi_level_at_the_conduction_band_Å3": {"HSE06": -2.3, "DD-r²SCAN": -2.3, "r²SCAN": -3.0}, "slopes_of_the_formation_energy": {"meV_per_%_of_biaxial_strain": {"(0 0 1)": {"HSE06": -14, "DD-r²SCAN": -11, "r²SCAN": 13}}, "meV_per_%_of_strain_under_uniaxial_stress": {"[1 0 0]": {"HSE06": 36, "DD-r²SCAN": 37, "r²SCAN": 46}, "[1 1 0], [0 1 0]": {"HSE06": -25, "DD-r²SCAN": -24, "r²SCAN": -16}}}}, {"charge": -2, "net_spin_μB": 0, "structure_in_HSE06": {"point_group_within_0.1_Å": "m", "in_words": "One Zn has 4 N at 1.99 to 2.04 Å, and lies on a site of Ga, which in the perfect crystal has 4 neighbours at a mean 1.95 Å. One Zn has 4 N at 1.98 to 2.05 Å, and lies on a site of Ga, which in the perfect crystal has 4 neighbours at a mean 1.95 Å.", "nearest_atoms_Å": ["Zn -0.79 0.46 -1.28", "Zn 0.79 -0.46 1.28", "N -0.85 0.49 0.71", "N 0.87 -0.50 -1.97", "N 0.80 -2.38 0.62", "N 2.46 0.49 0.62", "N -0.79 2.38 -1.97", "N -2.46 -0.50 -1.97", "N 0.81 -0.47 3.33"]}, "Bader_charges_and_volumes_in_HSE06": "Zn +1.12 e and 10.4 Å³; Zn +1.12 e and 10.3 Å³", "elastic_dipole_eV": {"HSE06": [4.4, 4.3, 9.3, 0.1, -0.2, -0.1], "DD-r²SCAN": [4.2, 4.1, 9.4, 0.1, -0.2, -0.1], "r²SCAN": [2.9, 2.8, 8.5, 0.1, -0.2, -0.1]}, "relaxation_volume_Å3": {"HSE06": 4.8, "DD-r²SCAN": 4.5, "r²SCAN": 3.9}, "relaxation_volume_with_the_Fermi_level_at_the_conduction_band_Å3": {"HSE06": -7.6, "DD-r²SCAN": -7.5, "r²SCAN": -7.5}, "slopes_of_the_formation_energy": {"meV_per_%_of_biaxial_strain": {"(0 0 1)": {"HSE06": -42, "DD-r²SCAN": -38, "r²SCAN": -18}}, "meV_per_%_of_strain_under_uniaxial_stress": {"[1 0 0], [0 1 0]": {"HSE06": -15, "DD-r²SCAN": -13, "r²SCAN": -7}, "[1 1 0]": {"HSE06": -13, "DD-r²SCAN": -11, "r²SCAN": -5}}}}], "levels": [{"transition": "(0/-1)", "above_the_valence_band_eV": {"HSE06": 0.33, "DD-r²SCAN": 0.52, "r²SCAN": 0.29}, "growth_of_its_distance_from_the_valence_band_meV_per_GPa": {"HSE06": 3, "DD-r²SCAN": 3, "r²SCAN": 3}, "growth_of_its_distance_from_the_conduction_band_meV_per_GPa": {"HSE06": 35, "DD-r²SCAN": 34, "r²SCAN": 33}}, {"transition": "(-1/-2)", "notes": ["These charges' lowest forms are different centres, on unlike sites, along unlike axes or with their parts exchanged. So this level and its shifts hold only if the defect can move from one to the other."], "above_the_valence_band_eV": {"HSE06": 1.17, "DD-r²SCAN": 1.44, "r²SCAN": 0.91}, "growth_of_its_distance_from_the_valence_band_meV_per_GPa": {"HSE06": 6, "DD-r²SCAN": 5, "r²SCAN": 8}, "growth_of_its_distance_from_the_conduction_band_meV_per_GPa": {"HSE06": 33, "DD-r²SCAN": 32, "r²SCAN": 28}}], "agreement_of_the_methods": "Each of the defect's volumes and slopes has 3 methods. Of the 16 that aren't close to zero, they differ on the sign of 1 (the biaxial slope for the charge -1 on (0 0 1)), and their range is a median 33% of the largest size. They agree on the order of the charges' volumes.", "series_in_HSE06": {"hydrostatic_pressure": {"volume_change_%": [-1.5, 0.0, 1.5], "pressure_GPa": [3.09, 0.0, -2.88], "band_gap_eV": [3.341, 3.225, 3.11], "charge_0": {"change_in_formation_energy_meV": [61, 0, -64], "mean_distance_from_Zn_to_its_4_nearest_N_Å": [2.001, 2.014, 2.027]}, "charge_-1": {"change_in_formation_energy_meV": [71, 0, -74], "mean_distance_from_Zn_to_its_4_nearest_N_Å": [2.006, 2.019, 2.032]}, "charge_-2": {"change_in_formation_energy_meV": [87, 0, -90], "mean_distance_from_Zn_to_its_4_nearest_N_Å": [2.013, 2.025, 2.037]}, "(0/-1)_above_the_valence_band_eV": [0.335, 0.325, 0.315], "(-1/-2)_between_different_centres_above_the_valence_band_eV": [1.188, 1.172, 1.157]}, "biaxial_strain_on_(0 0 1)": {"strain_%": [-2.0, -1.0, 0.0, 1.0, 2.0], "stress_GPa": [-9.77, -4.71, 0.0, 4.37, 8.4], "volume_change_per_unit_strain": 1.52, "band_gap_eV": [3.321, 3.282, 3.225, 3.094, 2.944], "rise_of_the_valence_top_beyond_its_mean_slope_meV": [15, 4, 0, 62, 137], "charge_0": {"change_in_formation_energy_meV": [-47, -13, 0, -8, -119], "mean_distance_from_Zn_to_its_4_nearest_N_Å": [1.989, 2.001, 2.014, 2.027, 2.042]}, "charge_-1": {"change_in_formation_energy_meV": [-16, 3, 0, -82, -191], "mean_distance_from_Zn_to_its_4_nearest_N_Å": [1.994, 2.006, 2.019, 2.032, 2.046]}, "charge_-2": {"change_in_formation_energy_meV": [36, 30, 0, -169, -370], "mean_distance_from_Zn_to_its_4_nearest_N_Å": [2.0, 2.013, 2.025, 2.039, 2.053]}, "(0/-1)_above_the_valence_band_eV": [0.356, 0.341, 0.325, 0.251, 0.253], "(-1/-2)_between_different_centres_above_the_valence_band_eV": [1.225, 1.199, 1.172, 1.086, 0.994]}, "uniaxial_stress_along_[1 0 0]_unless_another_is_named": {"strain_%": [-1.0, 0.0, 1.0], "stress_GPa": [-3.15, 0.0, 3.02], "volume_change_per_unit_strain": 0.52, "band_gap_eV": [3.206, 3.225, 3.166], "rise_of_the_valence_top_beyond_its_mean_slope_meV": [39, 0, 36], "charge_0": {"direction": ["[1 0 0]", null, "[1 1 0]"], "change_in_formation_energy_meV": [-10, 0, -8], "mean_distance_from_Zn_to_its_4_nearest_N_Å": [2.01, 2.014, 2.018]}, "charge_-1": {"direction": ["[1 0 0]", null, "[1 1 0]"], "change_in_formation_energy_meV": [-80, 0, -64], "mean_distance_from_Zn_to_its_4_nearest_N_Å": [2.015, 2.019, 2.024]}, "charge_-2": {"direction": ["[1 1 0]", null, "[1 0 0]"], "change_in_formation_energy_meV": [-68, 0, -88], "mean_distance_from_Zn_to_its_4_nearest_N_Å": [2.021, 2.025, 2.03]}, "(0/-1)_above_the_valence_band_eV": [0.256, 0.325, 0.269], "(-1/-2)_between_different_centres_above_the_valence_band_eV": [1.184, 1.172, 1.149]}}, "run_times": ["HSE06 relaxation and search for lower states of the perfect supercell, in the DFT code (300 atoms): 44 s on one H100.", "HSE06 relaxation and search for lower states, in the DFT code, 4 runs (300 atoms): 47 to 62 s each on one H100.", "HSE06 relaxations and searches for lower states under strain of the perfect supercell, in the DFT code, 4 runs (300 atoms): 83 to 145 s each on one H200.", "HSE06 relaxations and searches for lower states under strain, in the DFT code, 3 runs (300 atoms): 322 to 393 s each on one H100.", "DD-r²SCAN relaxation and search for lower states of the perfect supercell, in the DFT code (300 atoms): 58 s on one H200.", "DD-r²SCAN relaxation and search for lower states, in the DFT code, 3 runs (300 atoms): 64 to 82 s each on one H100.", "r²SCAN relaxation and search for lower states of the perfect supercell, in the DFT code (300 atoms): 103 s on 32 vCPUs (AMD EPYC).", "r²SCAN relaxation and search for lower states, in the DFT code, 3 runs (300 atoms): 159 to 266 s each on 32 vCPUs (AMD EPYC 9755)."]}